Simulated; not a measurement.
{"formula": "Ca2WN3", "space_group": "P-1", "property": "Bader charges", "method": {"name": "r²SCAN, with Bader's analysis of the density", "program": "our DFT code", "known_error": "In our tests on over 100 crystals, our DFT code's and VASP's mean charges of an element differed by 0.01 e in the median, and by about 0.3 e at most, in perchlorates, where our DFT code's match a calculation with all the electrons."}, "notes": ["Sites are numbered by element in the order of the structure's list, and are given only where an element's atoms differ by 0.05 e or more.", "A Bader charge is not an oxidation state: in a salt it's usually smaller, and in an alloy it also counts how the atoms share the space.", "Our own script averages the atoms' charges, and gives any maximum of the density on a bond between two like atoms of a non-metal or metalloid to those atoms.", "The values leave out spin–orbit coupling.", "The remaining notes are on the crystal's structure and ground state.", "The gap in r²SCAN is typically 20 to 30% too narrow, by our tests."], "structure": {"cell": {"a": 5.725, "b": 5.878, "c": 6.563, "alpha": 73.29, "beta": 69.71, "gamma": 63.51}, "sites": [["Ca", "2i", 0.0854, 0.195, 0.1843], ["Ca", "2i", 0.3549, 0.5631, 0.279], ["W", "2i", 0.3395, 0.0656, 0.6982], ["N", "2i", 0.0691, 0.3751, 0.7693], ["N", "2i", 0.3168, 0.8863, 0.4863], ["N", "2i", 0.4191, 0.82, 0.9334]], "relaxed_in": "r²SCAN", "starting_structure": "a guess, made by putting other elements into another crystal's structure, and relaxing or resizing it with learned potentials"}, "values": {"mean_charges_e": {"Ca": 1.5, "W": 1.91, "N": -1.64}, "charges_of_unlike_sites_e": {"N1": -1.68, "N2": -1.65, "N3": -1.59}, "mean_basin_volumes_Å3": {"Ca": 12.9, "W": 13.7, "N": 17.3}}, "ground_state": {"method": "r²SCAN", "program": "our DFT code", "energy_above_hull_meV_per_atom": 99, "magnetic_order": "none"}, "run_times": {"this_property": ["Our DFT code, r²SCAN single point with Bader charges (12 atoms, 210 k-points): 10 s on 16 vCPUs (AMD EPYC)."]}}